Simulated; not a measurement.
{"formula": "Mg4P6N12Se", "space_group": "I-43m", "property": "lattice thermal conductivity", "of": {"temperature_K": 600}, "method": {"name": "the phonons' Boltzmann equation with three-phonon, four-phonon and isotope scattering, and wave-like tunnelling between branches, on forces from r²SCAN", "program": "The DFT code, phono3py 4.13 and FourPhonon 1.3, with our own scripts for the force constants and the isotopes' scattering", "known_error": "In our test of r²SCAN near 300 K on 44 crystals that are bonded in three dimensions, it lay typically 13% above single crystals' measured values and 50% above polycrystals', and one in ten was off by a factor of 2. Our tests used an earlier version of our scripts."}, "notes": ["The crystal is taken as perfectly ordered, and any mixing of its elements on one kind of site, as in a solid solution, would usually lower the conductivity, and greatly if their masses differ widely.", "The conductivity is a mean over directions, for the perfect lattice as it is at 0 K, whether or not that survives to this temperature.", "The force constants were fitted to the forces in 48 randomly displaced supercells, with Born charges found by perturbation theory with r²SCAN.", "The strongest bonds set the cubic forces' share, which says little of a loosely held atom.", "The carriers' medians are weighted by the heat that each mode carries, and that of the free path needn't be the product of the other two. These medians follow whichever modes still carry the heat, so more scattering can raise them.", "Branches are counted from the lowest at each wavevector.", "The phonons' mesh has 343 wavevectors, and a listed mode's share of the heat is that of all its equivalent wavevectors together. The modes nearest Γ also stand for the longer waves that the mesh misses, so their shares, and those of the lowest frequencies, depend on the mesh.", "Tunnelling between branches is in the conductivity, and is left out of the shares of the heat and of the medians.", "The grains' walls are taken to scatter every phonon.", "Wavevectors q are in the reciprocal axes of the conventional cell.", "The remaining notes are on the crystal's structure and ground state.", "The gap in r²SCAN is typically 20 to 30% too narrow, by our tests."], "values": {"conductivity_W_per_m_K": 14, "isotopically_pure_conductivity_W_per_m_K": 14, "conductivity_in_100_nm_grains_W_per_m_K": 6.6, "frequency_below_which_heat_is_carried_in_100_nm_grains_cm-1": {"50%": 132, "90%": 400}, "percent_of_heat_by_the_lowest_three_branches_in_100_nm_grains": 48, "lattice_thermal_diffusivity_mm2_per_s": 4.9, "isochoric_heat_capacity_MJ_per_m3_K": 2.76, "heat_carriers": {"median_free_path_nm": null, "median_speed_km_per_s": 4.3, "median_lifetime_ps": null, "percent_of_heat_capacity_that_carries_half_the_heat": null}, "frequency_below_which_heat_is_carried_cm-1": {"50%": 69, "90%": 218}, "percent_of_heat_by_frequency_cm-1": {"0 to 50": 30, "50 to 100": 42, "100 to 150": 6, "150 to 200": 10, "200 to 250": 4, "250 to 300": 2, "300 to 350": 1, "350 to 400": 1, "over 400": 5}, "percent_of_heat_by_branch": {"1": 31, "2": 29, "3": 13, "4": 3, "5": 2, "6": 5, "7 to 69": 16}, "modes_that_carry_the_most_heat": [{"branch": 2, "at": "q = (1/7, 1/7, 0)", "equivalent_wavevectors": 12, "frequency_cm-1": 44, "speed_km_per_s": 5.2, "lifetime_ps": null, "percent_of_heat": null}, {"branch": 1, "at": "q = (1/7, 1/7, 0)", "equivalent_wavevectors": 12, "frequency_cm-1": 35, "speed_km_per_s": 4.3, "lifetime_ps": null, "percent_of_heat": null}, {"branch": 3, "at": "q = (1/7, 1/7, 0)", "equivalent_wavevectors": 12, "frequency_cm-1": 74, "speed_km_per_s": 8.7, "lifetime_ps": null, "percent_of_heat": null}, {"branch": 1, "at": "q = (2/7, 1/7, 1/7)", "equivalent_wavevectors": 24, "frequency_cm-1": 64, "speed_km_per_s": 4.2, "lifetime_ps": null, "percent_of_heat": null}, {"branch": 2, "at": "q = (2/7, 1/7, 1/7)", "equivalent_wavevectors": 24, "frequency_cm-1": 69, "speed_km_per_s": 4.5, "lifetime_ps": null, "percent_of_heat": null}, {"branch": 9, "at": "q = (3/7, 2/7, 1/7)", "equivalent_wavevectors": 48, "frequency_cm-1": 191, "speed_km_per_s": 6.5, "lifetime_ps": null, "percent_of_heat": null}, {"branch": 1, "at": "q = (2/7, 2/7, 0)", "equivalent_wavevectors": 12, "frequency_cm-1": 69, "speed_km_per_s": 4.0, "lifetime_ps": null, "percent_of_heat": null}, {"branch": 2, "at": "q = (2/7, 0, 0)", "equivalent_wavevectors": 6, "frequency_cm-1": 61, "speed_km_per_s": 4.9, "lifetime_ps": null, "percent_of_heat": null}], "heat_capacity_weighted_anharmonic_linewidth_percent_of_frequency": 1.3, "cubic_forces_at_classical_thermal_displacements_percent_of_harmonic": 16, "four_phonon_percent_of_heat_carrying_phonons_scattering": 7, "tunnelling_percent_of_conductivity": 4}, "structure": {"cell": {"a": 8.331}, "sites": [["Mg", "8c", 0.177, 0.177, 0.177], ["P", "12d", 0.25, 0.5, 0], ["N", "24g", 0.1436, 0.1436, 0.4202], ["Se", "2a", 0, 0, 0]], "relaxed_in": "r²SCAN", "starting_structure": "a guess, made by putting other elements into another crystal's structure, and relaxing or resizing it with learned potentials"}, "ground_state": {"method": "r²SCAN", "program": "dft", "energy_above_hull_meV_per_atom": 0, "magnetic_order": "none"}, "notes_on_the_results": {"notes": ["The isotopes' scattering is by Tamura's formula, with each atom's density of modes from our own sum over 14,492 wavevectors, in place of phono3py's widths. The Boltzmann equation's time includes two further solutions that were made as checks.", "The conductivity may not be converged, since the mesh of phonons has only 343 wavevectors.", "In a piezoelectric crystal single modes' lifetimes are sensitive to the dynamical quadrupoles, which are left out. So the listed modes have no lifetimes or shares of the heat, and only the speed is given for the carriers.", "The conductivity would be 8% higher without four-phonon scattering, and unchanged in the relaxation-time approximation.", "Our own correction for the longest sound waves, which phono3py's mesh samples poorly, gives 20% of the conductivity.", "Tunnelling isn't calculated again for the mean values without four-phonon scattering, with one isotope of each element and in grains, but is held at 0.61 W/(m K).", "By the fitted force constants, the lowest optical mode at Γ is 134 cm⁻¹, with 71% of its kinetic energy on Se and 13% on Mg; and the lowest mode of the waves that double the cell, at N, is 92 cm⁻¹, with 59% of its kinetic energy on Se, 18% on Mg, 13% on N and 10% on P.", "A separate calculation of its harmonic spectrum, by frozen waves, found no imaginary mode at its own wavevectors."]}, "run_times": {"this_property": ["Drawing of randomly displaced supercells: 2 s on 4 vCPUs (AMD EPYC).", "r²SCAN single point, 32 runs: from 9 s (115 atoms, 2 k-points) to 30 s (115 atoms, 9 k-points) on 16 vCPUs (AMD EPYC), summing to 7.3 min.", "r²SCAN single point, 20 runs: from 14 s (69 atoms, 2 k-points) to 31 s (92 atoms, 2 k-points) on 4 vCPUs (AMD EPYC), summing to 6.8 min.", "r²SCAN DFPT permittivity and Born charges with their ground state (23 atoms, 32 k-points, further k-points of its own for the field's response): 15 s on 16 vCPUs (AMD EPYC).", "phono3py and FourPhonon, phonon Boltzmann transport with three-phonon scattering and randomly sampled four-phonon processes, after a fit of force constants to given forces (23 atoms, 343 three-phonon q-points): 3.0 min on 16 vCPUs (AMD EPYC).", "Together these used 3.3 vCPU-hours."]}}